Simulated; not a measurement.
{"property": "energy of slip along a plane", "host": "CdS", "host_structure": "wurtzite", "slip": "slip by 1/3[1 -1 0 0] on (0 0 0 1), in the glide set", "condition": "−3% of normal strain", "series": ["The slip by 1/3[1 -1 0 0] on (0 0 0 1), in the glide set in wurtzite CdS, by normal strain"], "definition": "It's the generalised stacking-fault energy: the excess over the perfect crystal, for each unit of area, as the crystal above a plane slips on that below. Its highest value is the unstable fault energy, and isn't a dislocation's Peierls barrier. On the straight path the atoms and the cell relax only along the normal. No atom relaxes along the vector, and the plane keeps its smallest cell, so a lower route may exist. Where the plane has unlike gaps between its layers of atoms, the curve is for one of them, which the structure shows. The strain lies along the normal, with the plane's lattice held. Every functional's energy is at r²SCAN's constant normal stress, and counts the work done against that, which is most of the strain's effect, so their agreement on it says little.", "method": "r²SCAN, with plane waves and PAW, in a leaning periodic cell of 12 atoms with no vacuum, and one slip plane in its 20 Å. The learned potential PET-MAD mapped 99 shifts, up to 0.8 Å to either side of the straight path, in the unstrained neutral crystal. It found no route over 4% lower, and r²SCAN's top fell by under 2% when it was shaken and freed sideways. The plane waves faded out smoothly about a cutoff of 390 eV, with Gaussian smearing of 0.05 eV, and energies are taken to zero width. It was relaxed on 7×7×1 k-points, and its energy is on 11×11×1. The DFT code's search for lower electronic states ran on each final structure, and included magnetic ones. HSE06, PBEsol and LDA repeated the highest points and the end as single points on r²SCAN's structures, at 300, 300 and 300 eV. The structures were scaled by 0.991 for PBEsol and 0.979 for LDA, which brings the pure host to that functional's own volume. HSE06 took the coarser mesh, and its energies add r²SCAN's change from that to the finer one. There is no spin–orbit coupling, and no vibration or temperature. Neighbours are listed out to 3.10 Å, or to 1.22 times the nearest one's distance if that is more.", "known_errors": "The energy of slip hasn't been checked against measurements. Cells half as long again moved six curves' tops by 0.3% on average. A search on a wider grid, with about four times the points, found no lower unbroken path for any of 20 curves drawn at random. The effect of strain or of carriers hasn't been checked against measurements.", "geometry_r2SCAN": {"vector_in_the_printed_cells_ang": [0.0, 2.404, 0.0], "its_length_ang": 2.404, "gap_between_the_atomic_planes_ang": 0.756}, "straight_path": {"highest_energy_mJ_per_m2": {"r2SCAN": 726, "HSE06": 701, "PBEsol": 740, "LDA": 808}, "its_share_of_the_vector": 0.5, "steepest_slope_r2SCAN_GPa": 9.99, "curve_r2SCAN": {"share_of_the_vector": [0.1, 0.2, 0.3, 0.4, 0.5, 0.6, 0.7, 0.8, 0.9, 1.0], "energy_mJ_per_m2": [133, 367, 564, 685, 726, 688, 571, 378, 147], "restoring_stress_GPa": [9.11, 9.49, 6.67, 3.36, 0.07, -3.21, -6.51, -9.31, -8.97, 0.0], "expansion_along_the_normal_ang": [0.07, 0.19, 0.29, 0.36, 0.38, 0.36, 0.3, 0.2, 0.08, 0.01], "gap_on_the_mesh_eV": [2.18, 2.01, 1.86, 1.77, 1.73, 1.76, 1.83, 1.96, 2.09, 2.14], "shortest_distance_across_the_plane_ang": ["S–Cd 2.44", "S–Cd 2.40", "S–Cd 2.38", "S–Cd 2.38", "S–Cd 2.37", "S–Cd 2.38", "S–Cd 2.38", "S–Cd 2.40", "S–Cd 2.44", "S–Cd 2.52"]}, "at_the_highest_point_r2SCAN": {"on_the_coarser_mesh_mJ_per_m2": 726, "nearest_inequivalent_atoms": [{"element": "S", "height_ang": -3.84, "neighbours_ang": "1 Cd at 2.508, 3 Cd at 2.525", "bader_charge_e": -0.93}, {"element": "Cd", "height_ang": -3.07, "neighbours_ang": "1 S at 2.496, 3 S at 2.525", "bader_charge_e": 0.96}, {"element": "S", "height_ang": -0.57, "neighbours_ang": "2 Cd at 2.374, 1 Cd at 2.496", "bader_charge_e": -0.94}, {"element": "Cd", "height_ang": 0.57, "neighbours_ang": "2 S at 2.374, 1 S at 2.489", "bader_charge_e": 0.91}, {"element": "S", "height_ang": 3.06, "neighbours_ang": "1 Cd at 2.489, 3 Cd at 2.529", "bader_charge_e": -0.94}, {"element": "Cd", "height_ang": 3.84, "neighbours_ang": "1 S at 2.508, 3 S at 2.529", "bader_charge_e": 0.94}], "cell_ang": [[4.164, 0.0, 0.0], [2.082, 3.606, 0.0], [0.0, 1.202, 20.068]], "atoms_ang": ["Cd 2.082 1.202 0.284", "S 2.082 1.202 2.792", "Cd 4.164 2.404 3.566", "S 4.164 2.404 6.062", "Cd 2.082 2.404 7.202", "S 2.082 2.404 9.690", "Cd 4.164 3.606 10.474", "S 4.164 3.606 12.982", "Cd 2.082 2.404 13.767", "S 2.082 2.404 16.275", "Cd 4.164 3.606 17.059", "S 4.164 3.606 19.567"]}}, "perfect_crystal_r2SCAN": {"space_group": "P6_3mc (186)", "unstrained_cell_to_which_the_indices_refer": {"a_ang": 4.164, "b_ang": 4.164, "c_ang": 6.765, "alpha": 90.0, "beta": 90.0, "gamma": 120.0}, "bulk_modulus_at_fixed_shape_and_sites_GPa": 60, "unstrained_gap_eV": 1.64, "stress_xx_yy_zz_GPa_tension_positive": [-1.5, -1.5, -2.8], "atoms": [{"element": "Cd", "neighbours_ang": "3 S at 2.520, 1 S at 2.525", "bader_charge_e": 0.94}, {"element": "S", "neighbours_ang": "3 Cd at 2.520, 1 Cd at 2.525", "bader_charge_e": -0.94}]}, "run_times": ["r²SCAN relaxation of the perfect crystal, in the DFT code (4 atoms): 13 s on 8 vCPUs (AMD EPYC).", "a search of paths of slip on the learned potential PET-MAD (8 atoms): 21 s on 16 vCPUs (AMD EPYC).", "r²SCAN single points of the perfect crystal, in the DFT code (12 atoms): 17 s on 8 vCPUs (Intel Xeon).", "r²SCAN relaxations and single points along a slip, in the DFT code, 2 runs (12 atoms): 72 to 268 s each on 16 vCPUs (AMD EPYC 9755, Intel Xeon).", "HSE06 single points on r²SCAN's structures, in the DFT code (12 atoms): 237 s on 16 vCPUs (Intel Xeon Platinum 8488C).", "PBEsol search for the perfect crystal's volume, in the DFT code (4 atoms): 5 s on 8 vCPUs (AMD EPYC).", "PBEsol single points on r²SCAN's structures, in the DFT code (12 atoms): 25 s on 16 vCPUs (Intel Xeon 6975P-C).", "LDA search for the perfect crystal's volume, in the DFT code (4 atoms): 4 s on 8 vCPUs (AMD EPYC).", "LDA single points on r²SCAN's structures, in the DFT code (12 atoms): 19 s on 16 vCPUs (Intel Xeon)."]}